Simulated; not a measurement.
{"material": "I-42m NiSi₃P₄(102) on P-31m BaSb₂O₆(10-11)", "family": "junctions of semiconductors and insulators", "design": {"substrate": "BaSb2O6", "film": "NiSi3P4", "fit": 1}, "method": "One abrupt interface between two stoichiometric slabs in vacuum, at 0 K, with the film strained to the substrate. Indices are on the axes of each space group's standard setting. Each crystal was relaxed beforehand in r²SCAN+rVV10 in VASP. The learned potential PET-MAD ranked its faces and endings, and with D3 chose the arrangement, and but for magnetic metals and some other magnets set the film's thinning and inner displacements and each slab's far face, which DFT holds as they are. r²SCAN+rVV10 in our DFT code (PAW, 480 eV, dipole correction) relaxed up to 6 Å on each side of the interface, and the same atoms of each slab alone, for up to three pairs of endings. The values are those of the pair with the highest work of separation less the cost of its two cuts, which is the potential's less what the bare slabs gain in DFT. Band edges are those of the unstrained bulk crystals in HSE06, plus any spin–orbit shift from r²SCAN in VASP, lined up by the atoms' potentials in each slab's middle, and followed to the interface along any field there.", "check_against_measurements": {"summary": "The valence offsets were compared with published measurements on 103 pairs, whatever face was measured, and the conduction offsets on 40, many of them derived from measured gaps. They were 0.91 and 0.93 eV off (root mean square). Half of the valence offsets were within 0.38 eV, but 19 missed by over 1 eV, and the worst by 3.9 eV. Sorted afterwards, those with a face that is said to be made neutral by a partly filled plane, or with a warning of a field, did no better than predicting no change, and those with a gap of over 6 eV were about 1.2 eV off. The work and the dipole are unchecked. About a fifth of the library was added after this comparison: most of its magnets, ordered alloys and semimetals, every crystal of over 24 atoms, and those with Pr, Nd or a noble gas.", "properties": {"valence offset": {"bar": "missed, with a mean error in a change of 0.92 eV, against a bar of 0.35 and 1.76 for predicting no change", "least_change_taken_as_resolved": "0.95 eV"}, "conduction offset": {"bar": "missed, with a mean error in a change of 0.70 eV, against a bar of 0.35 and 1.42 for predicting no change", "least_change_taken_as_resolved": "0.95 eV"}}}, "known_limit": "Our DFT code often warns that a k-mesh, which is shifted off Γ, lacks the crystal's symmetry. For 107 bulk crystals with that warning, the HSE06 gaps were within 0.1 eV of VASP's. Its effect on the slabs is untested.", "warnings": ["Nothing tests how far the two crystals would react in time, or whether this interface could be grown. Other faces, endings or oxygen contents can give very different values."], "caution": "Some of these results are doubtful; see the notes after them.", "substrate": {"formula": "BaSb2O6", "space_group": "P-31m", "lattice_lengths_A": [5.313, 5.313, 5.758], "face": "(10-11)", "cells_in_the_ending": 1, "outer_planes_before_relaxing": "O₂, Sb at 0.5 Å, BaO at 1.0 Å, O at 1.4 Å", "on_the_relaxed_bare_face": "each element's outermost atom lies at a depth of 0.0 Å for O, 0.7 Å for Sb and 1.0 Å for Ba", "hse06_gap_eV": 4.87, "r2scan_rvv10_gap_without_spin_orbit_coupling_eV": 3.77, "spin_orbit_coupling_included": true, "bare_ionisation_energy_eV": 8.55, "bare_electron_affinity_eV": 3.69}, "film": {"formula": "NiSi3P4", "space_group": "I-42m", "lattice_lengths_A": [5.155, 5.155, 10.338], "face": "(102)", "cells_in_the_ending": 1, "outer_planes_before_relaxing": "NiSi₃P₄, NiSi₃P₄ at 1.9 Å", "on_the_relaxed_bare_face": "each element's outermost atom lies at a depth of 0.0 Å for P, 1.3 Å for Si and 1.4 Å for Ni", "note": "The lattice lengths are the unstrained crystal's, and the bare levels the strained film's.", "hse06_gap_eV": 0.91, "r2scan_rvv10_gap_without_spin_orbit_coupling_eV": 0.42, "spin_orbit_coupling_included": false, "bare_ionisation_energy_eV": 5.57, "bare_electron_affinity_eV": 4.66}, "fit": "1 cell of NiSi₃P₄(102) on 2 of BaSb₂O₆(10-11), with [010] along [1-210], in 78.3 Å² and 212 atoms; the film is strained by +3.1% and +1.0% in the plane and −1.3% along its normal", "values": {"valence_offset_eV": 3.17, "conduction_offset_eV": -0.79, "work_of_separation_J_per_m2": 1.35, "shortest_distance_across_A": 1.58, "interface_dipole_eV": 0.19, "alignment": "straddling (type I), with the lower conduction edge in NiSi₃P₄ and the higher valence edge in NiSi₃P₄"}, "standard_errors": {}, "definitions": {"valence_offset_eV": "The film's valence edge less the substrate's.", "conduction_offset_eV": "The film's conduction edge less the substrate's.", "work_of_separation_J_per_m2": "The energy to part the interface into two relaxed slabs, with the film still strained.", "shortest_distance_across_A": "The shortest distance between an atom of the substrate and one of the film.", "interface_dipole_eV": "How far joining raises the film's levels against the substrate's, from where a common vacuum level puts them."}, "search": ["the learned potential PET-MAD, with D3's dispersion, relaxed 32 placings, and has a work of separation of 1.41 J/m² for this one", "BaSb₂O₆ ends, before relaxing and in one cell of its face, in O₂, Sb at 0.5 Å, BaO at 1.0 Å, O at 1.4 Å", "NiSi₃P₄ ends, before relaxing and in one cell of its face, in NiSi₃P₄, NiSi₃P₄ at 1.9 Å"], "other_endings": [], "bonding": "shortest distance across 1.58 Å (Si–O, the film's atom first); contacts within 1.17 times their covalent radii and 0.7 Å of both atoms' shortest: Si–O 3.8 per nm² at 1.58–1.66 Å, Ni–O 1.3 per nm² at 2.07 Å, P–Sb 1.3 per nm² at 2.63 Å, P–Ba 1.3 per nm² at 3.27 Å", "structure": {"cell_A": [[5.313, 0.0, 0.0], [0.0, 14.742, 0.0], [0.0, 0.0, 57.6]], "symbols": "O O Sb O Ba O Sb O O O O Sb O Ba O Sb O O O O Sb O Ba O Sb O O O O Sb O Ba O Sb O O O O Sb O Ba O Sb O O O O Sb O Ba O Sb O O O O Sb O Ba O Sb O O O O Sb O Ba O Sb O O O O Sb O Ba O Sb O O O O Sb O Ba O Sb O O O O Sb O Ba O Sb O O O O Sb O Ba O Sb O O P P Ni Si Si Si P P P P Ni Si Si Si P P P P Ni Si Si Si P P P P Ni Si Si Si P P P P Ni Si Si Si P P P P Ni Si Si Si P P P P Ni Si Si Si P P P P Ni Si Si Si P P P P Ni Si Si Si P P P P Ni Si Si Si P P P P Ni Si Si Si P P P P Ni Si Si Si P P P P Ni Si Si Si P P", "substrate_atoms": 108, "positions_from_the_learned_potential_A": [[1.59, 4.4, 6.67], [0.39, 1.65, 6.63], [0.04, 3.34, 7.34], [4.32, 5.06, 7.38], [2.54, 0.35, 7.66], [3.63, 2.74, 8.18], [2.65, 4.48, 8.33], [2.05, 6.35, 8.78], [1.06, 3.46, 9.02], [1.65, 0.09, 10.18], [3.31, 4.65, 10.22], [2.66, 6.46, 10.7], [4.3, 0.77, 11.04], [5.27, 3.26, 11.38], [1.02, 5.73, 11.6], [2.66, 0.04, 11.92], [2.04, 1.88, 12.42], [3.68, 6.39, 12.43], [4.29, 2.98, 13.8], [3.27, 0.13, 13.82], [2.66, 1.96, 14.31], [1.64, 3.65, 14.63], [2.66, 6.12, 14.91], [1.02, 1.23, 15.2], [0.0, 2.92, 15.51], [4.7, 4.75, 16.01], [3.68, 1.9, 16.03], [1.64, 5.85, 17.39], [0.61, 3.0, 17.41], [5.31, 4.83, 17.91], [4.29, 6.52, 18.22], [2.66, 1.63, 18.51], [3.68, 4.1, 18.79], [2.66, 5.79, 19.11], [4.7, 0.25, 19.61], [1.02, 4.77, 19.62], [1.64, 1.36, 20.99], [3.27, 5.87, 21.01], [5.31, 0.33, 21.5], [4.28, 2.03, 21.86], [5.19, 4.54, 22.18], [1.02, 6.96, 22.33], [2.62, 1.33, 22.72], [1.91, 3.16, 23.17], [1.0, 0.27, 23.23], [3.82, 4.45, 24.84], [3.06, 1.48, 24.65], [2.23, 3.26, 25.14], [1.16, 4.91, 25.39], [5.01, 14.73, 25.61], [0.53, 2.48, 25.83], [4.88, 4.12, 26.48], [2.92, 5.94, 27.65], [3.13, 3.01, 26.93], [4.25, 11.77, 6.67], [3.04, 9.02, 6.63], [2.7, 10.71, 7.34], [1.66, 12.43, 7.38], [5.19, 7.72, 7.66], [0.97, 10.11, 8.18], [5.31, 11.86, 8.33], [4.7, 13.72, 8.78], [3.71, 10.83, 9.02], [4.31, 7.47, 10.18], [0.65, 12.02, 10.22], [5.31, 13.83, 10.7], [1.64, 8.14, 11.04], [2.61, 10.63, 11.38], [3.68, 13.1, 11.6], [0.0, 7.42, 11.92], [4.7, 9.25, 12.42], [1.02, 13.77, 12.43], [1.64, 10.35, 13.8], [0.61, 7.5, 13.82], [5.31, 9.33, 14.31], [4.29, 11.02, 14.63], [0.0, 13.5, 14.91], [3.68, 8.6, 15.2], [2.66, 10.29, 15.51], [2.04, 12.12, 16.01], [1.02, 9.27, 16.03], [4.29, 13.23, 17.39], [3.27, 10.37, 17.41], [2.66, 12.2, 17.91], [1.64, 13.89, 18.22], [-0.0, 9.0, 18.51], [1.02, 11.47, 18.79], [0.0, 13.16, 19.11], [2.04, 7.62, 19.61], [3.68, 12.14, 19.62], [4.29, 8.73, 20.99], [0.61, 13.24, 21.01], [2.66, 7.71, 21.5], [1.67, 9.41, 21.79], [2.73, 11.87, 22.15], [3.68, 14.37, 22.47], [0.04, 8.66, 22.66], [4.93, 10.51, 23.29], [3.73, 7.64, 23.2], [2.05, 11.36, 24.91], [0.81, 8.6, 24.5], [0.37, 10.41, 25.16], [4.74, 12.12, 25.55], [2.79, 7.31, 25.58], [4.17, 9.67, 26.12], [3.19, 11.38, 26.65], [2.49, 13.73, 27.15], [1.6, 9.64, 26.88], [0.51, 0.56, 50.23], [0.47, 7.81, 50.36], [1.27, 9.72, 49.63], [1.24, 2.62, 49.6], [1.39, 13.48, 49.14], [1.22, 5.83, 49.67], [0.64, 11.71, 50.28], [0.6, 4.18, 50.97], [3.12, 9.7, 48.57], [3.25, 2.58, 48.5], [4.94, 4.19, 48.71], [4.62, 11.43, 48.56], [4.52, 7.87, 48.57], [4.46, 0.62, 48.46], [3.25, 5.89, 48.53], [3.41, 13.39, 48.28], [0.52, 4.25, 46.7], [0.53, 11.6, 46.65], [1.75, 13.46, 46.81], [1.88, 6.06, 46.72], [1.89, 2.43, 46.67], [1.8, 9.7, 46.71], [0.55, 0.56, 46.64], [0.44, 7.85, 46.59], [3.1, 13.44, 44.95], [3.18, 6.15, 44.89], [4.44, 7.91, 44.87], [4.45, 0.54, 44.87], [4.46, 11.59, 44.86], [4.46, 4.23, 44.88], [3.18, 9.67, 44.85], [3.1, 2.37, 44.79], [0.45, 7.91, 43.15], [0.52, 0.61, 43.09], [1.78, 2.38, 43.07], [1.79, 9.75, 43.07], [1.8, 6.06, 43.06], [1.8, 13.44, 43.08], [0.52, 4.14, 43.05], [0.45, 11.58, 42.99], [3.1, 2.38, 41.35], [3.18, 9.82, 41.29], [4.44, 11.58, 41.27], [4.45, 4.21, 41.27], [4.46, 0.52, 41.26], [4.46, 7.9, 41.27], [3.18, 13.34, 41.25], [3.1, 6.05, 41.19], [0.45, 11.58, 39.55], [0.52, 4.29, 39.49], [1.78, 6.05, 39.47], [1.79, 13.42, 39.47], [1.8, 9.73, 39.46], [1.8, 2.37, 39.47], [0.52, 7.81, 39.45], [0.45, 0.52, 39.39], [3.1, 6.05, 37.75], [3.18, 13.5, 37.69], [4.44, 0.52, 37.67], [4.45, 7.89, 37.67], [4.46, 4.2, 37.66], [4.46, 11.58, 37.67], [3.18, 2.28, 37.65], [3.1, 9.73, 37.59], [0.45, 0.52, 35.95], [0.52, 7.96, 35.89], [1.78, 9.73, 35.87], [1.79, 2.35, 35.87], [1.8, 13.41, 35.86], [1.8, 6.05, 35.87], [0.52, 11.49, 35.85], [0.45, 4.19, 35.79], [3.1, 9.73, 34.15], [3.18, 2.43, 34.09], [4.44, 4.19, 34.07], [4.45, 11.56, 34.07], [4.46, 7.87, 34.06], [4.46, 0.51, 34.07], [3.18, 5.95, 34.05], [3.1, 13.4, 33.99], [0.46, 4.18, 32.38], [0.5, 11.65, 32.27], [1.79, 13.4, 32.3], [1.79, 6.03, 32.3], [1.81, 2.32, 32.26], [1.84, 9.74, 32.18], [0.53, 0.41, 32.29], [0.45, 7.88, 32.18], [3.09, 13.48, 30.53], [3.23, 6.12, 30.61], [4.37, 7.96, 30.57], [4.53, 0.51, 30.44], [4.37, 11.6, 30.45], [4.45, 4.19, 30.52], [3.07, 9.69, 30.24], [3.13, 2.32, 30.38], [0.3, 7.72, 28.78], [0.57, 0.72, 28.72], [1.98, 2.46, 28.59], [1.32, 9.66, 28.51], [1.86, 6.11, 28.81], [1.81, 13.62, 28.6], [0.69, 4.12, 28.89], [0.37, 11.72, 28.68]], "relaxed_positions_A": [[1.59, 4.4, 6.67], [0.39, 1.65, 6.63], [0.04, 3.34, 7.34], [4.32, 5.06, 7.38], [2.54, 0.35, 7.66], [3.63, 2.74, 8.18], [2.65, 4.48, 8.33], [2.05, 6.35, 8.78], [1.06, 3.46, 9.02], [1.65, 0.09, 10.18], [3.31, 4.65, 10.22], [2.66, 6.46, 10.7], [4.3, 0.77, 11.04], [5.27, 3.26, 11.38], [1.02, 5.73, 11.6], [2.66, 0.04, 11.92], [2.04, 1.88, 12.42], [3.68, 6.39, 12.43], [4.29, 2.98, 13.8], [3.27, 0.13, 13.82], [2.66, 1.96, 14.31], [1.64, 3.65, 14.63], [2.66, 6.12, 14.91], [1.02, 1.23, 15.2], [0.0, 2.92, 15.51], [4.7, 4.75, 16.01], [3.68, 1.9, 16.03], [1.64, 5.85, 17.39], [0.61, 3.0, 17.41], [5.31, 4.83, 17.91], [4.29, 6.52, 18.22], [2.66, 1.63, 18.51], [3.68, 4.1, 18.79], [2.66, 5.79, 19.11], [4.7, 0.25, 19.61], [1.02, 4.77, 19.62], [1.64, 1.36, 20.99], [3.27, 5.87, 21.01], [5.31, 0.33, 21.5], [4.28, 2.03, 21.84], [5.17, 4.55, 22.24], [1.02, 6.96, 22.32], [2.62, 1.33, 22.71], [1.92, 3.16, 23.15], [0.99, 0.26, 23.22], [3.81, 4.44, 24.8], [3.05, 1.47, 24.63], [2.22, 3.26, 25.12], [1.15, 4.92, 25.39], [4.95, 14.74, 25.63], [0.51, 2.49, 25.79], [4.86, 4.13, 26.46], [3.0, 5.83, 27.57], [3.15, 2.96, 26.88], [4.25, 11.77, 6.67], [3.04, 9.02, 6.63], [2.7, 10.71, 7.34], [1.66, 12.43, 7.38], [5.19, 7.72, 7.66], [0.97, 10.11, 8.18], [5.31, 11.86, 8.33], [4.7, 13.72, 8.78], [3.71, 10.83, 9.02], [4.31, 7.47, 10.18], [0.65, 12.02, 10.22], [5.31, 13.83, 10.7], [1.64, 8.14, 11.04], [2.61, 10.63, 11.38], [3.68, 13.1, 11.6], [0.0, 7.42, 11.92], [4.7, 9.25, 12.42], [1.02, 13.77, 12.43], [1.64, 10.35, 13.8], [0.61, 7.5, 13.82], [5.31, 9.33, 14.31], [4.29, 11.02, 14.63], [0.0, 13.5, 14.91], [3.68, 8.6, 15.2], [2.66, 10.29, 15.51], [2.04, 12.12, 16.01], [1.02, 9.27, 16.03], [4.29, 13.23, 17.39], [3.27, 10.37, 17.41], [2.66, 12.2, 17.91], [1.64, 13.89, 18.22], [0.0, 9.0, 18.51], [1.02, 11.47, 18.79], [0.0, 13.16, 19.11], [2.04, 7.62, 19.61], [3.68, 12.14, 19.62], [4.29, 8.73, 20.99], [0.61, 13.24, 21.01], [2.66, 7.71, 21.5], [1.67, 9.4, 21.78], [2.73, 11.86, 22.19], [3.68, 14.38, 22.45], [0.04, 8.66, 22.66], [4.94, 10.5, 23.27], [3.73, 7.64, 23.19], [2.06, 11.38, 24.89], [0.83, 8.6, 24.48], [0.4, 10.41, 25.15], [4.74, 12.12, 25.5], [2.8, 7.33, 25.59], [4.18, 9.67, 26.08], [3.22, 11.4, 26.62], [2.57, 13.69, 27.12], [1.6, 9.66, 26.83], [0.53, 0.6, 50.2], [0.49, 7.85, 50.33], [1.29, 9.76, 49.6], [1.27, 2.66, 49.57], [1.42, 13.52, 49.11], [1.24, 5.87, 49.64], [0.66, 11.76, 50.25], [0.62, 4.22, 50.94], [3.14, 9.75, 48.54], [3.27, 2.62, 48.47], [4.96, 4.23, 48.68], [4.64, 11.48, 48.53], [4.55, 7.92, 48.54], [4.48, 0.66, 48.43], [3.28, 5.93, 48.5], [3.43, 13.43, 48.25], [0.54, 4.29, 46.67], [0.55, 11.65, 46.62], [1.77, 13.5, 46.78], [1.9, 6.11, 46.69], [1.91, 2.47, 46.65], [1.82, 9.74, 46.68], [0.57, 0.6, 46.61], [0.46, 7.89, 46.56], [3.12, 13.49, 44.93], [3.2, 6.19, 44.86], [4.46, 7.95, 44.84], [4.47, 0.58, 44.84], [4.48, 11.63, 44.84], [4.48, 4.27, 44.85], [3.2, 9.71, 44.82], [3.12, 2.42, 44.76], [0.47, 7.95, 43.13], [0.55, 0.66, 43.06], [1.8, 2.42, 43.04], [1.81, 9.79, 43.04], [1.82, 6.1, 43.04], [1.82, 13.48, 43.05], [0.54, 4.18, 43.02], [0.47, 11.63, 42.96], [3.12, 2.42, 41.33], [3.2, 9.87, 41.26], [4.46, 11.63, 41.24], [4.47, 4.26, 41.24], [4.48, 0.57, 41.24], [4.48, 7.95, 41.25], [3.2, 13.39, 41.22], [3.12, 6.09, 41.16], [0.47, 11.63, 39.52], [0.55, 4.33, 39.46], [1.8, 6.09, 39.44], [1.81, 13.46, 39.44], [1.82, 9.77, 39.44], [1.82, 2.41, 39.45], [0.54, 7.85, 39.42], [0.47, 0.56, 39.36], [3.12, 6.09, 37.72], [3.2, 13.54, 37.66], [4.46, 0.56, 37.64], [4.47, 7.93, 37.64], [4.48, 4.24, 37.63], [4.48, 11.62, 37.65], [3.2, 2.32, 37.62], [3.12, 9.77, 37.56], [0.47, 0.56, 35.92], [0.55, 8.01, 35.86], [1.8, 9.77, 35.84], [1.81, 2.4, 35.84], [1.82, 13.45, 35.83], [1.82, 6.09, 35.85], [0.54, 11.53, 35.82], [0.47, 4.23, 35.76], [3.12, 9.77, 34.12], [3.2, 2.47, 34.06], [4.46, 4.24, 34.04], [4.47, 11.61, 34.04], [4.48, 7.92, 34.03], [4.48, 0.55, 34.04], [3.2, 6.0, 34.02], [3.12, 13.44, 33.96], [0.48, 4.21, 32.35], [0.53, 11.68, 32.24], [1.82, 13.44, 32.25], [1.8, 6.07, 32.25], [1.83, 2.35, 32.23], [1.84, 9.77, 32.16], [0.56, 0.44, 32.26], [0.46, 7.92, 32.13], [3.13, 13.49, 30.49], [3.26, 6.13, 30.57], [4.43, 7.94, 30.45], [4.59, 0.52, 30.4], [4.42, 11.62, 30.44], [4.48, 4.2, 30.5], [3.11, 9.7, 30.23], [3.18, 2.32, 30.36], [0.39, 7.67, 28.7], [0.63, 0.72, 28.66], [2.04, 2.47, 28.55], [1.37, 9.65, 28.48], [1.94, 6.03, 28.74], [1.86, 13.6, 28.57], [0.69, 4.09, 28.83], [0.42, 11.72, 28.65]], "largest_force_eV_per_A": 0.093}, "notes_on_the_results": {"warnings": ["The slab of NiSi₃P₄ carries a field, by which its levels are put 0.24 eV higher at the interface than in its middle. The values are less sure for that.", "Alone, the slab of NiSi₃P₄ has states deep in its gap, as a face that isn't fully reconstructed does. Its bare levels, the dipole and the work may therefore be far from a real surface's, and so may the line-up where the crystals hardly bond.", "The joined cell has next to no gap in r²SCAN, so the offsets depend on how the states there are filled.", "The joined cell has rearranged, moving an atom of O in BaSb₂O₆ by 1.9 Å, and another search could end elsewhere.", "The crystals have begun to react or mix, and the values include that. These atoms have lost at least half of their shortest bonds to their own crystal, and are bonded to the other: 1 O of BaSb₂O₆ (from Sb to Si)."]}, "run_times": ["structure search with the learned potential PET-MAD and D3 (212 atoms): 599 s on 16 vCPUs (AMD EPYC).", "r²SCAN+rVV10 potentials and edges of a bulk crystal in our DFT code, 2 runs (8 to 9 atoms): 5 to 7 s each on 16 vCPUs (AMD EPYC, Intel Xeon).", "HSE06 band edges of a bulk crystal in our DFT code, 2 runs (8 to 9 atoms): 8 s each on 16 vCPUs (AMD EPYC).", "r²SCAN+rVV10 relaxation of a slab in our DFT code, 3 runs (104 to 212 atoms): 146 to 2,293 s each on 16 vCPUs (AMD EPYC, Intel Xeon).", "r²SCAN+rVV10 single point of a slab in our DFT code, 3 runs (104 to 212 atoms): 74 to 363 s each on 16 vCPUs (AMD EPYC, Intel Xeon)."]}